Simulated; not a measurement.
{"subject": "Diffusion of Cl along the Σ9 (221)[1-10] symmetric tilt boundary of Ir (fcc)", "series": ["Solutes and the host's own atoms diffusing along the Σ9 (221)[1-10] symmetric tilt boundary of Ir (fcc), in which the moving element changes", "Diffusion of Cl along grain boundaries of Ir (fcc), in which the boundary changes", "Diffusion of Cl along the Σ9 (221)[1-10] symmetric tilt boundary of metals, in which the host changes"], "method": "Plane-wave PAW r²SCAN, at a cutoff of 570 eV, with no spin–orbit coupling, zero-point energy, tunnelling or entropy. The periodic cell has 152 sites and one defect, 9.8 Å from its images. Its size is fixed, as are the atoms at its second boundary, 12.5 Å away. The perfect crystal's cell has 108 sites, and meshes that are about as dense. A learned potential proposed the defect's forms and the hops between them, some of several atoms at once, within about 4.5 Å of the boundary. An optimiser of ours then relaxed on r²SCAN's forces the forms that might be lowest, and the forms and saddles of the lowest routes, aiming at 0.03 eV/Å, on 4 k-points and with a Gaussian smearing of 0.25 eV. Those runs had no spin. It passed by those of the host's hops that the potential, corrected by the case's DFT results, put about 0.3 eV or more under their route's top. Hops in which atoms pass from site to site in a ring round the cell were left out. Each relaxed hop was traced from end to end, in steps that move no atom by more than about 1 Å, so a short one may have no points but its ends and its top. No frequencies were calculated. Each energy is a single point on 28 k-points, with a search for lower electronic states, extrapolated from a smearing of 0.15 eV. There the program solves a few k-points and interpolates to the rest, and the search's trials take a coarser mesh. The other methods are such single points on r²SCAN's deciding structures, on 28 k-points, scaled to their own volume of Ir: PBEsol (390 eV, lengths × 0.9959) and RPBE (390 eV, lengths × 1.011). Lengths, charges and moments are r²SCAN's. A route is a chain of hops that carries Cl on without end, at least partly along the named direction, and its migration barrier is its highest point over that defect's lowest form. A guest and its vacancy or extra atom travel together, within about half the cell's width, so routes on which they part are left out. Each activation energy counts from the lowest state in its own cell, so where the boundary binds the mover it can have a higher one than the crystal and still carry more. An activation energy adds the cost of forming that defect from the lowest state of Cl in the same cell, with the host's atoms taken from or given to the perfect crystal.", "known_errors": "In random cases without a gap, a second search, twice as hard and on another potential, changed the easiest direction's value by 0.03 eV on average (2% of the mean value), and by over 0.1 eV in 4 of 32, and the other direction's by 0.02 eV on average (1% of the mean value), and by over 0.1 eV in 3 of 32. In tests, mostly of metals' grain boundaries, a new search in a cell of about twice the area changed the easiest direction's value by 0.15 eV on average (8% of the mean value), and by over 0.1 eV in 7 of 12, and the other direction's by 0.13 eV on average (6% of the mean value), and by over 0.1 eV in 3 of 11. One ordered boundary or interface at 0 K isn't a real one, which is more disordered and has many routes.", "lab_check": "This sort missed its lab check, of activation energies in metals. Differences between guests in one metal were off by 0.41 eV, or 148% of their measured size. Differences between metals' self-diffusion were off by 0.50 eV, or 54% of their measured size. Most guests' measurements are of the triple product, which includes segregation, and were compared with the route's top over the guest in the perfect crystal. The median of three of our higher-energy boundaries stood for a polycrystal. Each was taken in its easiest direction, though a real polycrystal needs the harder ones too.", "clean_boundary": {"method": "r²SCAN", "crystal": "fcc", "sigma": 9, "disorientation_deg": 38.94, "energy_J_m2": 1.286, "excess_volume_A": 0.3, "work_of_separation_J_m2": 4.45, "roomiest_hole_radius_A": 2.12, "roomiest_hole_radius_in_the_bulk_A": 1.92, "repeat_in_coincidence_cells": 1, "found_by": "A search of 1,811 trials on interatomic potentials, ranked by the learned PET-MAD, varied the grains' slide, the boundary's number of atoms and its repeat, at the crystal's composition. r²SCAN relaxed the lowest candidates, and this is the lowest of those that ended soundly, or the simplest that ties with it."}, "in_the_perfect_crystal": [{"defect": "Cl on a site", "searched": {"PET-MAD": {"starts": 5, "forms": 1}, "r²SCAN": {"forms": 1}}, "forms": [{"form": "A", "Cl": {"neighbours_A": {"Ir": [2.34, 2.34, 2.34]}, "next_atom_beyond_those_A": 2.84, "Voronoi_volume_A3": 14.7, "from_the_nearest_Ir_site_A": 0.6, "Bader_charge_e": -0.31}, "over_the_lowest_form_eV": {"r²SCAN": 0.0}}], "lowest_form_over_the_lowest_state_of_Cl_here_eV": {"r²SCAN": 0.2, "PBEsol": 0.0, "RPBE": 0.1}}, {"defect": "Cl in place of Ir, with one Ir vacancy", "searched": {"PET-MAD": {"starts": 26, "forms": 10, "paths": 221}, "r²SCAN": {"forms": 2, "paths": 1, "further_tops_looked_at": 5}}, "forms": [{"form": "A", "Cl": {"neighbours_A": {"Ir": [2.4, 2.4, 2.4, 2.4]}, "next_atom_beyond_those_A": 3.08, "Voronoi_volume_A3": 17.7, "from_the_nearest_Ir_site_A": 1.36, "Bader_charge_e": -0.37}, "emptiest_Ir_site_before_it_was_emptied": {"neighbours_A": {"Ir": [2.72, 2.72, 2.72, 2.72, 2.72, 2.72, 2.72, 2.72, 2.72, 2.72, 2.72, 2.72]}, "next_atom_beyond_those_A": 3.84, "Voronoi_volume_A3": 14.2}, "nearest_atom_to_that_site_now_A": 1.36, "Cl_to_that_A": 1.36, "over_the_lowest_form_eV": {"r²SCAN": 0.0}}, {"form": "B", "Cl": {"neighbours_A": {"Ir": [2.32, 2.35, 2.37]}, "next_atom_beyond_those_A": 2.79, "Voronoi_volume_A3": 14.8, "from_the_nearest_Ir_site_A": 0.63, "Bader_charge_e": -0.32}, "emptiest_Ir_site_before_it_was_emptied": {"neighbours_A": {"Ir": [2.72, 2.72, 2.72, 2.72, 2.72, 2.72, 2.72, 2.72, 2.72, 2.72, 2.72, 2.72]}, "next_atom_beyond_those_A": 3.84, "Voronoi_volume_A3": 14.2}, "nearest_atom_to_that_site_now_A": 2.52, "Cl_to_that_A": 4.37, "over_the_lowest_form_eV": {"r²SCAN": 1.72}}], "lowest_form_over_the_lowest_state_of_Cl_here_eV": {"r²SCAN": 0.0, "PBEsol": 0.2, "RPBE": 0.0}, "main_hops": [{"hop": 1, "between_forms": ["A", "B"], "atoms_that_move_A": [["Ir", 2.63], ["Cl", 1.42]], "Cl_at_the_top": {"neighbours_A": {"Ir": [2.35, 2.39, 2.46, 2.46, 2.53]}, "next_atom_beyond_those_A": 3.03, "Voronoi_volume_A3": 16.0, "Bader_charge_e": -0.35}, "top_over_its_two_ends_eV": {"r²SCAN": [3.19, 1.47]}, "top_over_the_lowest_form_eV": {"r²SCAN": 3.19}}], "lowest_route_in_any_direction": {"hops_in_a_repeat": 6, "repeat_A": 2.72, "highest_hop": 1, "migration_barrier_eV": {"r²SCAN": 3.19, "PBEsol": 3.26, "RPBE": 2.98}}}, {"defect": "Cl as an interstitial, or on a site beside an interstitial Ir atom", "not_calculated": "The learned potential put this defect's forms, and any routes that it found, over 1 eV above another's."}], "at_the_boundary": [{"defect": "Cl on a site", "searched": {"PET-MAD": {"starts": 23, "forms": 9}, "r²SCAN": {"forms": 1}}, "forms": [{"form": "A", "Cl": {"height_A": 0.51, "neighbours_A": {"Ir": [2.37, 2.41, 2.41]}, "next_atom_beyond_those_A": 2.79, "Voronoi_volume_A3": 16.5, "from_the_nearest_Ir_site_A": 0.69, "Bader_charge_e": -0.34}, "over_the_lowest_form_eV": {"r²SCAN": 0.0}}], "lowest_form_over_the_lowest_state_of_Cl_here_eV": {"r²SCAN": 0.0, "PBEsol": 0.0, "RPBE": 0.0}}, {"defect": "Cl in place of Ir, with one Ir vacancy", "searched": {"PET-MAD": {"starts": 176, "forms": 167, "paths": 973}, "r²SCAN": {"forms": 14, "paths": 10, "further_tops_looked_at": 5}}, "forms": [{"form": "A", "Cl": {"height_A": 0.75, "neighbours_A": {"Ir": [2.4, 2.46, 2.54, 2.55, 2.75]}, "next_atom_beyond_those_A": 3.19, "Voronoi_volume_A3": 18.9, "from_the_nearest_Ir_site_A": 1.43, "Bader_charge_e": -0.36}, "emptiest_Ir_site_before_it_was_emptied": {"height_A": 1.17, "neighbours_A": {"Ir": [2.56, 2.64, 2.64, 2.68, 2.68, 2.68, 2.72, 2.72, 2.76, 2.76]}, "next_atom_beyond_those_A": 3.37, "Voronoi_volume_A3": 15.4}, "nearest_atom_to_that_site_now_A": 1.43, "Cl_to_that_A": 1.43, "over_the_lowest_form_eV": {"r²SCAN": 0.0}}, {"form": "B", "Cl": {"height_A": 0.35, "neighbours_A": {"Ir": [2.42, 2.44, 2.52, 2.64]}, "next_atom_beyond_those_A": 2.97, "Voronoi_volume_A3": 18.9, "from_the_nearest_Ir_site_A": 1.11, "Bader_charge_e": -0.36}, "emptiest_Ir_site_before_it_was_emptied": {"height_A": 0.55, "neighbours_A": {"Ir": [2.56, 2.64, 2.64, 2.65, 2.68, 2.68, 2.7, 2.7, 2.72, 2.72]}, "next_atom_beyond_those_A": 3.73, "Voronoi_volume_A3": 14.9}, "nearest_atom_to_that_site_now_A": 1.84, "Cl_to_that_A": 1.84, "over_the_lowest_form_eV": {"r²SCAN": 0.31}}, {"form": "C", "Cl": {"height_A": 0.43, "neighbours_A": {"Ir": [2.34, 2.35]}, "next_atom_beyond_those_A": 2.99, "Voronoi_volume_A3": 19.6, "from_the_nearest_Ir_site_A": 1.2, "Bader_charge_e": -0.34}, "emptiest_Ir_site_before_it_was_emptied": {"height_A": 0.55, "neighbours_A": {"Ir": [2.56, 2.64, 2.64, 2.65, 2.68, 2.68, 2.7, 2.7, 2.72, 2.72]}, "next_atom_beyond_those_A": 3.73, "Voronoi_volume_A3": 14.9}, "nearest_atom_to_that_site_now_A": 1.36, "Cl_to_that_A": 1.36, "over_the_lowest_form_eV": {"r²SCAN": 0.42}}, {"form": "D", "Cl": {"height_A": 0.57, "neighbours_A": {"Ir": [2.38, 2.39, 2.43]}, "next_atom_beyond_those_A": 2.78, "Voronoi_volume_A3": 16.5, "from_the_nearest_Ir_site_A": 0.72, "Bader_charge_e": -0.33}, "emptiest_Ir_site_before_it_was_emptied": {"height_A": 1.17, "neighbours_A": {"Ir": [2.56, 2.64, 2.64, 2.68, 2.68, 2.68, 2.72, 2.72, 2.76, 2.76]}, "next_atom_beyond_those_A": 3.37, "Voronoi_volume_A3": 15.4}, "nearest_atom_to_that_site_now_A": 2.51, "Cl_to_that_A": 4.6, "over_the_lowest_form_eV": {"r²SCAN": 1.16}}, {"form": "E", "Cl": {"height_A": 0.72, "neighbours_A": {"Ir": [2.25, 2.33, 2.34]}, "next_atom_beyond_those_A": 2.87, "Voronoi_volume_A3": 16.1, "from_the_nearest_Ir_site_A": 0.78, "Bader_charge_e": -0.35}, "emptiest_Ir_site_before_it_was_emptied": {"height_A": 1.17, "neighbours_A": {"Ir": [2.56, 2.64, 2.64, 2.68, 2.68, 2.68, 2.72, 2.72, 2.76, 2.76]}, "next_atom_beyond_those_A": 3.37, "Voronoi_volume_A3": 15.4}, "nearest_atom_to_that_site_now_A": 2.49, "Cl_to_that_A": 5.03, "over_the_lowest_form_eV": {"r²SCAN": 1.3}}, {"form": "F", "Cl": {"height_A": 0.72, "neighbours_A": {"Ir": [2.33, 2.35, 2.43]}, "next_atom_beyond_those_A": 2.81, "Voronoi_volume_A3": 17.0, "from_the_nearest_Ir_site_A": 0.61, "Bader_charge_e": -0.35}, "emptiest_Ir_site_before_it_was_emptied": {"height_A": 1.17, "neighbours_A": {"Ir": [2.56, 2.64, 2.64, 2.68, 2.68, 2.68, 2.72, 2.72, 2.76, 2.76]}, "next_atom_beyond_those_A": 3.37, "Voronoi_volume_A3": 15.4}, "nearest_atom_to_that_site_now_A": 1.62, "Cl_to_that_A": 3.08, "host_atoms_well_off_their_sites": 1, "over_the_lowest_form_eV": {"r²SCAN": 2.25}}], "lowest_form_over_the_lowest_state_of_Cl_here_eV": {"r²SCAN": 0.24, "PBEsol": 0.53, "RPBE": 0.23}, "main_hops": [{"hop": 1, "between_forms": ["one that isn't listed", "D"], "atoms_that_move_A": [["Ir", 1.4], ["Cl", 0.93]], "Cl_at_the_top": {"height_A": 0.77, "neighbours_A": {"Ir": [2.42, 2.45, 2.48, 2.49]}, "next_atom_beyond_those_A": 2.86, "Voronoi_volume_A3": 16.8, "Bader_charge_e": -0.36}, "top_over_the_lowest_form_eV": {"r²SCAN": 2.19}}, {"hop": 2, "between_forms": ["D", "C"], "atoms_that_move_A": [["Ir", 2.44], ["Cl", 1.1]], "Cl_at_the_top": {"height_A": 0.35, "neighbours_A": {"Ir": [2.34, 2.45]}, "next_atom_beyond_those_A": 2.77, "Voronoi_volume_A3": 18.1, "Bader_charge_e": -0.32}, "top_over_its_two_ends_eV": {"r²SCAN": [1.05, 1.78]}, "top_over_the_lowest_form_eV": {"r²SCAN": 2.21}}, {"hop": 3, "between_forms": ["one that isn't listed", "E"], "atoms_that_move_A": [["Ir", 2.34], ["Cl", 1.4]], "Cl_at_the_top": {"height_A": 0.7, "neighbours_A": {"Ir": [2.27, 2.3, 2.41]}, "next_atom_beyond_those_A": 2.91, "Voronoi_volume_A3": 17.1, "Bader_charge_e": -0.35}, "top_over_the_lowest_form_eV": {"r²SCAN": 2.44}}, {"hop": 4, "between_forms": ["B", "F"], "atoms_that_move_A": [["Cl", 2.35], ["Ir", 1.58]], "Cl_at_the_top": {"height_A": 0.5, "neighbours_A": {"Ir": [2.38, 2.4, 2.47, 2.6]}, "next_atom_beyond_those_A": 2.87, "Voronoi_volume_A3": 17.7, "Bader_charge_e": -0.35}, "top": "A saddle that converged only to 0.05 eV/Å.", "top_over_its_two_ends_eV": {"r²SCAN": [2.17, 0.23]}, "top_over_the_lowest_form_eV": {"r²SCAN": 2.48}}, {"hop": 5, "between_forms": ["E", "F"], "atoms_that_move_A": [["Ir", 1.58]], "Ir_at_the_top": {"height_A": 0.6, "neighbours_A": {"Ir": [2.42, 2.48, 2.66, 2.67, 2.82, 2.99, 2.99]}, "next_atom_beyond_those_A": 3.3, "Voronoi_volume_A3": 19.3, "Bader_charge_e": 0.06}, "top_over_its_two_ends_eV": {"r²SCAN": [1.22, 0.27]}, "top_over_the_lowest_form_eV": {"r²SCAN": 2.52}}], "lowest_route_along_[1-10]": {"hops_in_a_repeat": 8, "repeat_A": {"[1-10]": 2.72, "[11-4]": 0.0}, "highest_hop": 2, "migration_barrier_eV": {"r²SCAN": 2.21, "PBEsol": 2.19, "RPBE": 2.01}}, "lowest_route_along_[11-4]": {"hops_in_a_repeat": 22, "repeat_A": {"[1-10]": 2.72, "[11-4]": 8.16}, "highest_hop": 5, "migration_barrier_eV": {"r²SCAN": 2.52, "PBEsol": 2.55, "RPBE": 2.32}}}, {"defect": "Cl as an interstitial, or on a site beside an interstitial Ir atom", "searched": {"PET-MAD": {"starts": 141, "forms": 44, "paths": 957}, "r²SCAN": {"forms": 8, "paths": 9, "further_tops_looked_at": 8}}, "forms": [{"form": "A", "Cl": {"height_A": 0.52, "neighbours_A": {"Ir": [2.26, 2.3, 2.35, 2.36, 2.38, 2.39, 2.84, 2.85]}, "next_atom_beyond_those_A": 3.41, "Voronoi_volume_A3": 12.5, "from_the_nearest_Ir_site_A": 2.02, "Bader_charge_e": -0.42}, "over_the_lowest_form_eV": {"r²SCAN": 0.0}}, {"form": "B", "Cl": {"height_A": 0.85, "neighbours_A": {"Ir": [2.2, 2.25, 2.26, 2.27, 2.27]}, "next_atom_beyond_those_A": 3.08, "Voronoi_volume_A3": 13.3, "from_the_nearest_Ir_site_A": 1.81, "Bader_charge_e": -0.38}, "over_the_lowest_form_eV": {"r²SCAN": 0.17}}, {"form": "C", "Cl": {"height_A": 0.67, "neighbours_A": {"Ir": [2.29, 2.38, 2.42]}, "next_atom_beyond_those_A": 2.86, "Voronoi_volume_A3": 16.9, "from_the_nearest_Ir_site_A": 0.72, "Bader_charge_e": -0.35}, "Ir_atom_farthest_off_a_site": {"height_A": 0.35, "neighbours_A": {"Ir": [2.35, 2.4, 2.43, 2.47, 2.54, 2.59, 2.59, 2.66]}, "next_atom_beyond_those_A": 3.39, "Voronoi_volume_A3": 13.6, "from_the_nearest_Ir_site_A": 1.99}, "Cl_to_that_A": 3.79, "host_atoms_well_off_their_sites": 1, "over_the_lowest_form_eV": {"r²SCAN": 0.97}}, {"form": "D", "Cl": {"height_A": 0.71, "neighbours_A": {"Ir": [2.28, 2.34, 2.38]}, "next_atom_beyond_those_A": 2.81, "Voronoi_volume_A3": 16.4, "from_the_nearest_Ir_site_A": 0.81, "Bader_charge_e": -0.35}, "Ir_atom_farthest_off_a_site": {"height_A": 0.36, "neighbours_A": {"Ir": [2.38, 2.39, 2.42, 2.49, 2.56, 2.57, 2.6, 2.63]}, "next_atom_beyond_those_A": 3.41, "Voronoi_volume_A3": 13.5, "from_the_nearest_Ir_site_A": 2.05}, "Cl_to_that_A": 4.24, "host_atoms_well_off_their_sites": 1, "over_the_lowest_form_eV": {"r²SCAN": 1.12}}, {"form": "E", "Cl": {"height_A": 0.01, "neighbours_A": {"Ir": [2.36, 2.37, 2.39, 2.4, 2.45]}, "next_atom_beyond_those_A": 2.79, "Voronoi_volume_A3": 14.5, "from_the_nearest_Ir_site_A": 0.92, "Bader_charge_e": -0.37}, "Ir_atom_farthest_off_a_site": {"height_A": 0.15, "neighbours_A": {"Ir": [2.4, 2.43, 2.48, 2.51, 2.52, 2.56, 2.72, 2.73]}, "next_atom_beyond_those_A": 3.23, "Voronoi_volume_A3": 14.0, "from_the_nearest_Ir_site_A": 1.69}, "Cl_to_that_A": 4.67, "host_atoms_well_off_their_sites": 3, "over_the_lowest_form_eV": {"r²SCAN": 1.92}}], "lowest_form_over_the_lowest_state_of_Cl_here_eV": {"r²SCAN": 1.77, "PBEsol": 1.58, "RPBE": 1.7}, "main_hops": [{"hop": 1, "between_forms": ["B", "A"], "atoms_that_move_A": [["Cl", 1.51]], "Cl_at_the_top": {"height_A": 0.69, "neighbours_A": {"Ir": [2.18, 2.22, 2.22, 2.3]}, "next_atom_beyond_those_A": 2.7, "Voronoi_volume_A3": 13.1, "Bader_charge_e": -0.4}, "top_over_its_two_ends_eV": {"r²SCAN": [0.35, 0.53]}, "top_over_the_lowest_form_eV": {"r²SCAN": 0.53}}, {"hop": 2, "between_forms": ["D", "E"], "atoms_that_move_A": [["Cl", 1.69], ["Ir", 1.45], ["Ir", 0.85]], "Cl_at_the_top": {"height_A": 0.15, "neighbours_A": {"Ir": [2.28, 2.33, 2.39, 2.59, 2.75, 2.77]}, "next_atom_beyond_those_A": 3.05, "Voronoi_volume_A3": 15.5, "Bader_charge_e": -0.37}, "top_over_its_two_ends_eV": {"r²SCAN": [1.24, 0.43]}, "top_over_the_lowest_form_eV": {"r²SCAN": 2.36}}, {"hop": 3, "between_forms": ["C", "D"], "atoms_that_move_A": [["Ir", 2.15], ["Ir", 1.99]], "Ir_at_the_top": {"height_A": 0.63, "neighbours_A": {"Ir": [2.34, 2.36, 2.4, 2.62, 2.63, 2.65, 2.82]}, "next_atom_beyond_those_A": 3.05, "Voronoi_volume_A3": 14.5, "Bader_charge_e": 0.02}, "top_over_its_two_ends_eV": {"r²SCAN": [1.56, 1.41]}, "top_over_the_lowest_form_eV": {"r²SCAN": 2.53}}], "lowest_route_along_[1-10]": {"hops_in_a_repeat": 2, "repeat_A": {"[1-10]": 2.72, "[11-4]": 0.0}, "highest_hop": 1, "migration_barrier_eV": {"r²SCAN": 0.53, "PBEsol": 0.57, "RPBE": 0.45}}, "lowest_route_along_[11-4]": {"hops_in_a_repeat": 14, "repeat_A": {"[1-10]": 2.72, "[11-4]": 8.16}, "highest_hop": 3, "migration_barrier_eV": {"r²SCAN": 2.53, "PBEsol": 3.01, "RPBE": 2.27}}}], "result": {"in the perfect crystal": {"carried_in_r²SCAN_by": "Cl in place of Ir, with one Ir vacancy", "activation_energy_eV": {"r²SCAN": 3.19, "PBEsol": 3.47, "RPBE": 2.98}}, "along [1-10]": {"carried_in_r²SCAN_by": "Cl as an interstitial, or on a site beside an interstitial Ir atom", "activation_energy_eV": {"r²SCAN": 2.3, "PBEsol": 2.15, "RPBE": 2.15}}, "along [11-4]": {"carried_in_r²SCAN_by": "Cl in place of Ir, with one Ir vacancy", "activation_energy_eV": {"r²SCAN": 2.76, "PBEsol": 3.08, "RPBE": 2.55}}, "segregation_energy_eV_negative_if_bound": {"r²SCAN": -1.66, "PBEsol": -1.8, "RPBE": -1.6}, "easiest_top_over_the_lowest_state_in_the_perfect_crystal_eV": {"r²SCAN": 0.64, "PBEsol": 0.36, "RPBE": 0.55}, "easiest_direction_less_the_perfect_crystal_eV": {"r²SCAN": -0.89, "PBEsol": -1.32, "RPBE": -0.83}, "agreement": "The methods agree on the sign. In r²SCAN, PBEsol and RPBE the activation energy is lower along the boundary. They span 0.49 eV, or 37% of the largest.", "with_the_segregation_energy_counted": {"about": "That difference plus the segregation energy is the change in the activation energy of the flux of Cl, while it's dilute and in equilibrium with the perfect crystal. A strongly bound one soon fills its sites, and then gains less.", "easiest_direction_less_the_perfect_crystal_eV": {"r²SCAN": -2.55, "PBEsol": -3.11, "RPBE": -2.43}, "agreement": "The methods agree on the sign. In r²SCAN, PBEsol and RPBE that flux has a lower activation energy along the boundary. They span 0.68 eV, or 22% of the largest."}, "log10_rates": {"about": "The common logarithm of (kT/h) exp(−E/kT), per second, with that activation energy as E. The prefactor is assumed, and entropies and correlation are left out, so it may be off by a few powers of ten.", "at_100_C": {"easiest direction": {"r²SCAN": -18.2, "PBEsol": -16.1, "RPBE": -16.1, "spread": 2.1}, "perfect crystal": {"r²SCAN": -30.2, "PBEsol": -34.0, "RPBE": -27.4, "spread": 6.6}}, "at_400_C": {"easiest direction": {"r²SCAN": -4.1, "PBEsol": -2.9, "RPBE": -2.9, "spread": 1.2}, "perfect crystal": {"r²SCAN": -10.7, "PBEsol": -12.8, "RPBE": -9.2, "spread": 3.6}}}}, "structures": {"of": "Cl as an interstitial, or on a site beside an interstitial Ir atom, at the boundary, relaxed in r²SCAN", "cell_A": [[5.4376, 8.1564, 0.0], [-5.4376, 8.1564, 0.0], [0.0, 0.0, 24.9579]], "boundary_at_z_A": 12.48, "symbols": "Ir Ir Ir Ir Ir Ir Ir Ir Ir Ir Ir Ir Ir Ir Ir Ir Ir Ir Ir Ir Ir Ir Ir Ir Ir Ir Ir Ir Ir Ir Ir Ir Ir Ir Ir Ir Ir Ir Ir Ir Ir Ir Ir Ir Ir Ir Ir Ir Ir Ir Ir Ir Ir Ir Ir Ir Ir Ir Ir Ir Ir Ir Ir Ir Ir Ir Ir Ir Ir Ir Ir Ir Ir Ir Ir Ir Ir Ir Ir Ir Ir Ir Ir Ir Ir Ir Ir Ir Ir Ir Ir Ir Ir Ir Ir Ir Ir Ir Ir Ir Ir Ir Ir Ir Ir Ir Ir Ir Ir Ir Ir Ir Ir Ir Ir Ir Ir Ir Ir Ir Ir Ir Ir Ir Ir Ir Ir Ir Ir Ir Ir Ir Ir Ir Ir Ir Ir Ir Ir Ir Ir Ir Ir Ir Ir Ir Ir Ir Ir Ir Ir Ir Cl", "lowest_form_A": [[-0.68, 14.33, 0.55], [-2.04, 8.36, 1.16], [-0.68, 10.69, 1.72], [-2.04, 14.77, 23.24], [-0.68, 12.43, 23.79], [-2.04, 10.25, 24.41], [2.04, 6.18, 0.55], [0.68, 0.2, 1.16], [2.04, 2.53, 1.72], [0.68, 6.61, 23.24], [2.04, 4.28, 23.79], [0.68, 2.1, 24.41], [2.04, 14.33, 0.55], [0.68, 8.36, 1.16], [2.04, 10.69, 1.72], [0.68, 14.77, 23.24], [2.04, 12.43, 23.79], [0.68, 10.25, 24.41], [4.76, 14.33, 0.55], [3.4, 8.36, 1.16], [4.76, 10.69, 1.72], [3.4, 14.77, 23.24], [4.76, 12.43, 23.79], [3.4, 10.25, 24.41], [-2.04, 12.92, 2.39], [-0.68, 15.18, 3.04], [-2.04, 9.3, 3.66], [-0.68, 11.56, 4.29], [-2.04, 13.82, 4.95], [-0.68, 16.11, 5.58], [-2.04, 10.2, 6.2], [-0.68, 12.44, 6.84], [-2.03, 14.73, 7.47], [-0.68, 8.84, 8.14], [-2.04, 11.09, 8.74], [-0.68, 13.38, 9.38], [-2.02, 15.65, 10.03], [-0.67, 9.71, 10.71], [-1.98, 11.99, 11.2], [-0.67, 14.23, 11.91], [-2.0, 10.02, 12.99], [-0.68, 16.08, 13.7], [-1.97, 13.88, 14.32], [-0.67, 11.53, 14.9], [-2.03, 9.26, 15.58], [-0.67, 15.17, 16.21], [-2.04, 12.9, 16.84], [-0.68, 10.64, 17.48], [-2.05, 8.36, 18.12], [-0.68, 14.26, 18.74], [-2.04, 12.02, 19.38], [-0.68, 9.74, 20.0], [-2.04, 15.63, 20.67], [-0.68, 13.37, 21.29], [-2.04, 11.1, 21.92], [-0.68, 8.84, 22.57], [0.68, 4.76, 2.39], [2.04, 7.02, 3.05], [0.68, 1.14, 3.66], [2.04, 3.4, 4.28], [0.68, 5.67, 4.95], [2.04, 7.95, 5.58], [0.68, 2.04, 6.2], [2.04, 4.28, 6.84], [0.68, 6.58, 7.47], [2.04, 0.68, 8.14], [0.68, 2.93, 8.74], [2.04, 5.22, 9.35], [0.66, 7.49, 10.03], [2.04, 1.55, 10.72], [0.62, 3.83, 11.19], [2.04, 6.34, 11.85], [0.65, 1.86, 12.99], [2.04, 8.0, 13.7], [0.61, 5.72, 14.31], [2.04, 3.28, 15.0], [0.67, 1.1, 15.58], [2.04, 7.03, 16.22], [0.68, 4.74, 16.84], [2.04, 2.47, 17.51], [0.69, 0.2, 18.12], [2.04, 6.11, 18.75], [0.68, 3.86, 19.38], [2.04, 1.57, 20.04], [0.68, 7.47, 20.67], [2.04, 5.22, 21.3], [0.68, 2.94, 21.92], [2.04, 0.68, 22.58], [0.68, 12.92, 2.39], [2.04, 15.18, 3.04], [0.68, 9.3, 3.67], [2.04, 11.56, 4.29], [0.68, 13.82, 4.96], [2.04, 16.11, 5.58], [0.68, 10.2, 6.22], [2.04, 12.45, 6.85], [0.68, 14.73, 7.48], [2.04, 8.85, 8.14], [0.69, 11.1, 8.77], [2.04, 13.38, 9.4], [0.68, 15.64, 10.04], [2.04, 9.72, 10.73], [0.69, 12.04, 11.3], [2.04, 14.22, 11.92], [0.67, 10.13, 13.02], [2.04, 16.08, 13.68], [0.68, 13.76, 14.2], [2.04, 11.54, 14.88], [0.68, 9.29, 15.56], [2.04, 15.15, 16.19], [0.68, 12.9, 16.8], [2.04, 10.64, 17.48], [0.67, 8.36, 18.11], [2.04, 14.26, 18.74], [0.68, 12.02, 19.37], [2.04, 9.74, 20.0], [0.68, 15.62, 20.67], [2.04, 13.37, 21.29], [0.68, 11.1, 21.91], [2.04, 8.84, 22.56], [3.4, 12.92, 2.39], [4.76, 15.18, 3.04], [3.4, 9.3, 3.66], [4.76, 11.56, 4.29], [3.4, 13.82, 4.95], [4.76, 16.11, 5.58], [3.4, 10.2, 6.22], [4.76, 12.44, 6.84], [3.4, 14.73, 7.48], [4.76, 8.85, 8.14], [3.39, 11.1, 8.77], [4.75, 13.38, 9.38], [3.4, 15.64, 10.04], [4.75, 9.71, 10.71], [3.39, 12.04, 11.3], [4.75, 14.23, 11.91], [3.41, 10.13, 13.02], [4.76, 16.08, 13.7], [3.39, 13.76, 14.2], [4.74, 11.53, 14.9], [3.4, 9.29, 15.56], [4.75, 15.17, 16.21], [3.4, 12.9, 16.8], [4.76, 10.64, 17.48], [3.4, 8.36, 18.11], [4.76, 14.26, 18.74], [3.4, 12.02, 19.37], [4.76, 9.74, 20.0], [3.4, 15.62, 20.67], [4.76, 13.37, 21.29], [3.4, 11.1, 21.91], [4.76, 8.84, 22.57], [2.03, 4.34, 13.0]], "top_of_the_easiest_route_A": [[-0.68, 14.33, 0.55], [-2.04, 8.36, 1.16], [-0.68, 10.69, 1.72], [-2.04, 14.77, 23.24], [-0.68, 12.43, 23.79], [-2.04, 10.25, 24.41], [2.04, 6.18, 0.55], [0.68, 0.2, 1.16], [2.04, 2.53, 1.72], [0.68, 6.61, 23.24], [2.04, 4.28, 23.79], [0.68, 2.1, 24.41], [2.04, 14.33, 0.55], [0.68, 8.36, 1.16], [2.04, 10.69, 1.72], [0.68, 14.77, 23.24], [2.04, 12.43, 23.79], [0.68, 10.25, 24.41], [4.76, 14.33, 0.55], [3.4, 8.36, 1.16], [4.76, 10.69, 1.72], [3.4, 14.77, 23.24], [4.76, 12.43, 23.79], [3.4, 10.25, 24.41], [-2.04, 12.91, 2.4], [-0.68, 15.18, 3.04], [-2.04, 9.29, 3.66], [-0.68, 11.55, 4.29], [-2.04, 13.82, 4.96], [-0.68, 16.1, 5.58], [-2.03, 10.19, 6.21], [-0.67, 12.44, 6.84], [-2.04, 14.72, 7.48], [-0.66, 8.83, 8.12], [-2.03, 11.1, 8.75], [-0.67, 13.36, 9.4], [-2.03, 15.62, 10.08], [-0.64, 9.73, 10.68], [-2.03, 12.05, 11.28], [-0.67, 14.19, 11.94], [-2.02, 10.25, 13.07], [-0.69, 16.12, 13.67], [-2.05, 13.8, 14.23], [-0.68, 11.56, 14.91], [-2.03, 9.31, 15.61], [-0.69, 15.18, 16.19], [-2.05, 12.92, 16.81], [-0.68, 10.65, 17.49], [-2.04, 8.36, 18.12], [-0.68, 14.28, 18.74], [-2.04, 12.03, 19.38], [-0.68, 9.75, 20.0], [-2.04, 15.63, 20.67], [-0.68, 13.38, 21.3], [-2.04, 11.1, 21.91], [-0.68, 8.84, 22.57], [0.68, 4.76, 2.39], [2.04, 7.02, 3.04], [0.68, 1.14, 3.66], [2.04, 3.39, 4.29], [0.68, 5.66, 4.95], [2.04, 7.94, 5.58], [0.68, 2.03, 6.21], [2.04, 4.28, 6.85], [0.7, 6.56, 7.47], [2.04, 0.66, 8.1], [0.67, 2.94, 8.74], [2.05, 5.21, 9.4], [0.71, 7.46, 10.07], [1.99, 1.69, 10.63], [0.68, 3.87, 11.28], [2.04, 6.05, 11.94], [0.66, 2.03, 13.06], [2.03, 7.96, 13.66], [0.68, 5.64, 14.24], [2.03, 3.41, 14.91], [0.65, 1.17, 15.6], [2.04, 7.02, 16.18], [0.68, 4.77, 16.82], [2.03, 2.5, 17.49], [0.67, 0.21, 18.12], [2.04, 6.12, 18.74], [0.67, 3.88, 19.38], [2.04, 1.59, 20.0], [0.68, 7.48, 20.67], [2.04, 5.22, 21.29], [0.68, 2.95, 21.91], [2.04, 0.68, 22.57], [0.68, 12.91, 2.38], [2.04, 15.17, 3.04], [0.68, 9.29, 3.66], [2.04, 11.55, 4.28], [0.68, 13.81, 4.94], [2.04, 16.1, 5.57], [0.69, 10.18, 6.21], [2.04, 12.43, 6.84], [0.68, 14.71, 7.46], [2.05, 8.82, 8.15], [0.69, 11.08, 8.74], [2.04, 13.33, 9.38], [0.63, 15.59, 9.98], [2.04, 9.67, 10.76], [0.66, 11.97, 11.25], [2.0, 13.98, 12.06], [0.67, 10.13, 13.03], [1.98, 16.11, 13.88], [0.64, 13.78, 14.28], [2.03, 11.56, 14.91], [0.68, 9.3, 15.57], [2.03, 15.15, 16.26], [0.67, 12.91, 16.82], [2.03, 10.65, 17.48], [0.68, 8.37, 18.11], [2.03, 14.27, 18.78], [0.68, 12.03, 19.39], [2.04, 9.75, 20.0], [0.67, 15.63, 20.68], [2.04, 13.38, 21.31], [0.68, 11.1, 21.92], [2.04, 8.84, 22.57], [3.4, 12.91, 2.37], [4.76, 15.18, 3.04], [3.4, 9.29, 3.66], [4.76, 11.55, 4.28], [3.4, 13.81, 4.92], [4.76, 16.1, 5.57], [3.4, 10.18, 6.22], [4.75, 12.44, 6.83], [3.4, 14.69, 7.43], [4.76, 8.82, 8.15], [3.41, 11.07, 8.76], [4.77, 13.34, 9.38], [3.52, 15.55, 9.88], [4.75, 9.68, 10.76], [3.41, 11.98, 11.27], [4.77, 14.14, 11.96], [3.39, 10.14, 13.04], [4.78, 16.1, 13.73], [3.42, 13.8, 14.28], [4.75, 11.56, 14.91], [3.38, 9.3, 15.56], [4.76, 15.18, 16.21], [3.39, 12.91, 16.82], [4.75, 10.66, 17.49], [3.39, 8.37, 18.11], [4.75, 14.28, 18.75], [3.39, 12.03, 19.39], [4.75, 9.75, 20.0], [3.4, 15.64, 20.68], [4.76, 13.38, 21.3], [3.4, 11.1, 21.92], [4.76, 8.84, 22.57], [2.57, -0.12, 11.79]]}, "run_times": ["search for forms and paths on the learned potential PET-MAD, 25 runs (107 to 153 atoms): 2 to 1,022 s each on 8 vCPUs (AMD EPYC, Intel Xeon).", "search for forms and paths on the learned potential PET-MAD, 2 runs (151 to 153 atoms): 4,289 to 11,920 s each on 16 vCPUs (AMD EPYC, Intel Xeon).", "force constants on the learned potential PET-MAD, from which DFT's optimiser starts, 17 runs (151 to 153 atoms): 43 to 181 s each on 8 vCPUs (AMD EPYC, Intel Xeon).", "r²SCAN relaxations of forms, paths and saddles in the DFT code, 23 runs (151 to 153 atoms): 13 to 201 s each on one H100.", "r²SCAN single point, with a search for lower electronic states, in the DFT code, 24 runs (107 to 153 atoms): 40 to 71 s each on one H100.", "PBEsol stresses of the perfect crystal, for its lattice, in the DFT code (1 atoms): 5 s on 16 vCPUs (AMD EPYC).", "PBEsol single point, with a search for lower electronic states, in the DFT code, 11 runs (108 to 153 atoms): 23 to 38 s each on one H100.", "RPBE stresses of the perfect crystal, for its lattice, in the DFT code (1 atoms): 5 s on 16 vCPUs (AMD EPYC).", "RPBE single point, with a search for lower electronic states, in the DFT code, 11 runs (108 to 153 atoms): 20 to 37 s each on one H100.", "r²SCAN single point, with a search for lower electronic states, in the DFT code, 2 runs (108 to 152 atoms): 49 to 52 s each on one H200.", "r²SCAN relaxations of forms, paths and saddles in the DFT code, 6 runs (107 to 108 atoms): 305 to 2,623 s each on 8 vCPUs (AMD EPYC, Intel Xeon).", "PBEsol single point, with a search for lower electronic states, in the DFT code, 3 runs (107 to 108 atoms): 110 to 126 s each on 16 vCPUs (AMD EPYC).", "RPBE single point, with a search for lower electronic states, in the DFT code, 3 runs (107 to 108 atoms): 113 to 550 s each on 16 vCPUs (AMD EPYC, Intel Xeon)."]}